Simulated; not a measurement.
{"formula": "MgPtAl4", "space_group": "Cmcm", "property": "plasma frequency and Fermi velocity", "method": {"name": "r²SCAN", "program": "The DFT code and BoltzTraP2 26.3.1", "known_error": "In our tests on 28 metals, its plasma frequencies missed the measured ones by 13% in the median and were mostly too high, most of all in the magnets Fe and FeSn, at 1.7 and 2.6 times the measured."}, "notes": ["BoltzTraP2 interpolated the bands from 1150 irreducible k-points. The sums over the Fermi surface are at 300 K, without spin–orbit coupling. The plasma frequency is Drude's, unscreened. All electrons are taken to have one mean free path λ, which isn't calculated. Correlations that make electrons heavier are left out."], "structure": {"cell": {"a": 3.923, "b": 14.579, "c": 7.388}, "sites": [["Mg", "4c", 0, 0.3751, 0.25], ["Pt", "4c", 0, 0.7391, 0.25], ["Al", "4a", 0, 0, 0], ["Al", "4c", 0, 0.5684, 0.25], ["Al", "8f", 0, 0.1832, 0.0556]], "relaxed_in": "r²SCAN", "starting_structure": "a guess, made by putting other elements into a known structure and scaling its cell"}, "values": {"plasma_frequency_eV": 5.87, "rms_fermi_velocity_1e5_m_per_s": 8.97, "resistivity_times_mean_free_path_1e-16_ohm_m2": 13.5, "lowest_plasma_frequency_eV": 4.37, "highest_plasma_frequency_eV": 6.8, "resistivity_times_mean_free_path_along_best_axis_1e-16_ohm_m2": 10.4, "resistivity_times_mean_free_path_along_worst_axis_1e-16_ohm_m2": 21.6}, "ground_state": {"method": "r²SCAN", "program": "dft", "energy_above_hull_meV_per_atom": 51, "magnetic_order": "none"}, "notes_on_the_results": {"notes": ["The plasma frequency is 6.80 eV along a, 6.16 along c and 4.37 along b, with a root mean square of 5.87. On their own k-mesh, these sums have 0.29 states per eV and atom at the Fermi level.", "The resistivity times λ is 10.4 × 10⁻¹⁶ Ω m² along a, 12.5 along c and 21.6 along b, with a harmonic mean of 13.5."]}, "run_times": {"this_property": ["r²SCAN single point with band energies, 7 runs (12 atoms, 240 k-points): from 8 s (bands at 81 k-points) to 19 s (bands at 1,150 k-points) on 16 vCPUs (AMD EPYC), summing to 80 s.", "BoltzTraP2, band interpolation and Boltzmann transport, 4 runs (12 atoms): from 10 s (7 bands, 192 irreducible k-points) to 23 s (8 bands, 1,150 irreducible k-points) on 4 vCPUs (AMD EPYC), summing to 60 s.", "Together these used 25 vCPU-minutes."]}}